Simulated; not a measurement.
{"title": "Diffusion of He through Ir, as an interstitial", "series": ["He in elemental metals, between the sites", "Light impurities in Ir, between the sites"], "method": "Plane-wave PAW DFT in VASP 6.6.1, in a neutral periodic cell of the ideal crystal, of fixed size, with no spin–orbit coupling. The supercells have no spin, though PBEsol tested the guest's main structures for a moment. The learned potentials PET-MAD-S 1.6 and PET-OMAD-S 1.0 proposed structures and shaped the optimiser's steps, and give none of the values. r²SCAN relaxed them with quicker settings: a coarse 2×2×2 k-mesh, a smearing of 0.2 eV, a cutoff of 400 eV, and softer PAW datasets, some with fewer semicore shells. Those also gave the guest's force constants, by central differences with the host held still. Its final energies are single points at 500 eV, with the recommended or harder datasets, on a 5×5×5 mesh in the coarse mesh's density (Harris's energy), extrapolated from a smearing of 0.1 eV to none. For those each structure was given any symmetry that it had within 0.1 Å, and stretched to those datasets' lattice, which was relaxed at 800 eV. r²SCAN+rVV10, PBEsol and RPBE gave single points at those structures on the coarse mesh, stretched to each one's own lattice (for r²SCAN+rVV10 only to first order, by the pressure), and take r²SCAN's correction for the mesh and its force constants. Each relaxed its own gases and elements.", "search": "Between them the potentials found 8 forms and tried 83 paths. r²SCAN's runs on those that could matter numbered 13 for single points, 3 for relaxations and 6 for searches for saddles. Each new saddle that converged was followed down to its ends. Twenty random cases were searched again, harder and from another seed but with the same potentials. They gave no path that was over 0.02 eV (1%) lower. The guest may push out a host atom that stays near, but the crystal has no other defect. In a real film, grain boundaries are often much faster than the lattice.", "definitions": "A migration barrier is the highest saddle of the lowest path found on which the guest can travel without end in those directions, over its lowest form. Directions are on the conventional cell's three axes. The diffusivity is a lone interstitial's, from harmonic transition-state theory for each hop found, summed over the crystal's network of them. It counts only the guest's own vibrations, and leaves out the host's, tunnelling, recrossing, expansion, melting and changes of phase. The theory fails where a barrier is under a few kT, and an error of 0.1 eV is 0.75 decades at 400 °C. The activation energy and D₀ are those of the tangent to ln D against 1/kT. The permeability is the interstitials' steady flux times a film's thickness, with 1 bar of each named gas on one side and no guest on the other. It assumes a dilute solution, surfaces in equilibrium with the gases, and that no compound of the guest forms, so under a reactive gas it's only a coefficient, to be scaled down to the guest's real activity. A relaxation volume is the defect's swelling of the crystal at a fixed shape: the rise in the cell's pressure times its volume, over the bulk modulus for an even scaling of the perfect crystal. A free crystal's can differ much where the crystal is anisotropic or its atoms shift under pressure, and a small one even in sign. The strain energy is roughly what the even swelling would release, and hasn't been taken off.", "known_errors": "We found no sound measurement for this sort of guest and host, so these values are unchecked. In tests, a still finer mesh moved barriers by up to 0.04 eV (3%) in eight cases, harder datasets at 600 eV by up to 0.01 eV (1%) in six, and a self-consistent density by as much in five. The fine mesh's own correction can be 0.2 eV (about 10%), so the path that the coarse one chose may not be quite the lowest. The cell's size wasn't tested. Relaxation volumes come from the coarse mesh, and were up to 12% off for five interstitials, and probably about 20% for copper's vacancy, though one doubtful test gave 50%. A hop that seemed to lie well under the highest had only one single point, which can miss its top.", "host": {"name": "Ir", "structure": "face-centred cubic", "space_group": "Fm-3m (225)", "r²SCAN lattice constants, Å": [3.853, 3.853, 3.853], "r²SCAN bulk modulus, under a uniform stretch with no relaxation, GPa": 378, "supercell": "108 sites, about 12 Å or more from their images"}, "traps": "In r²SCAN, a vacancy binds this guest by 5.09 eV. With vacancies in equilibrium, r²SCAN has only about 10^-25 of the guests as interstitials at 400 °C. So a measured diffusivity would be that much lower, unless the guest moves faster with vacancies, which wasn't calculated. Such traps lower the effective diffusivity, but not the steady permeation by interstitials.", "values": {"migration barrier in all three dimensions, eV": {"static": {"r²SCAN": 0.17, "r²SCAN+rVV10": 0.18, "PBEsol": 0.2, "RPBE": 0.16}, "with zero-point energies": {"r²SCAN": 0.15, "r²SCAN+rVV10": 0.17, "PBEsol": 0.19, "RPBE": 0.14}}, "agreement": "r²SCAN, r²SCAN+rVV10, PBEsol and RPBE put the lowest static barrier from 0.16 to 0.20 eV, a spread of 24% of r²SCAN's value.", "diffusivity": {"log₁₀ D, with D in m²/s": {"100 °C": {"r²SCAN": -9.4, "r²SCAN+rVV10": -9.6, "PBEsol": -9.8, "RPBE": -9.2}, "400 °C": {"r²SCAN": -8.5, "r²SCAN+rVV10": -8.6, "PBEsol": -8.7, "RPBE": -8.4}, "800 °C": {"r²SCAN": -8.2, "r²SCAN+rVV10": -8.2, "PBEsol": -8.3, "RPBE": -8.1}}, "activation energy at 400 °C, eV": {"r²SCAN": 0.12, "r²SCAN+rVV10": 0.14, "PBEsol": 0.17, "RPBE": 0.11}, "log₁₀ D₀ at 400 °C, with D₀ in m²/s": {"r²SCAN": -7.5, "r²SCAN+rVV10": -7.5, "PBEsol": -7.4, "RPBE": -7.6}}, "log₁₀ of the permeability, in atoms m⁻¹ s⁻¹": {"under He": {"100 °C": {"r²SCAN": -76.2, "r²SCAN+rVV10": -76.9, "PBEsol": -75.0, "RPBE": -75.6}, "400 °C": {"r²SCAN": -34.9, "r²SCAN+rVV10": -35.3, "PBEsol": -34.2, "RPBE": -34.6}, "800 °C": {"r²SCAN": -15.9, "r²SCAN+rVV10": -16.1, "PBEsol": -15.4, "RPBE": -15.7}}}}, "the lowest form, in r²SCAN": {"form": "The guest lies 1.51 Å from the nearest site, which is one of Ir.", "guest's nearest atoms' distances, Å": {"Ir": [1.75, 1.75, 2.12, 2.24]}, "guest's Bader charge, e": -0.09, "guest's Bader volume, Å³": 2.8, "quanta of the guest's vibrations, meV": [55, 69, 98], "relaxation volume, Å³": 7.6, "strain energy of the fixed cell, eV": 0.04, "atoms around the guest (x y z from it, Å)": "Ir 1.64 -0.62 -0.09; Ir -0.62 1.64 -0.09; Ir -0.54 -0.54 1.98; Ir -0.53 -0.53 -2.11; Ir -2.45 -0.50 -0.08; Ir -0.50 -2.45 -0.08; Ir 1.42 1.42 1.85; Ir 1.42 1.42 -2.00; Ir -2.44 1.43 1.86; Ir 1.43 -2.44 1.86; Ir -2.45 1.43 -2.02; Ir 1.43 -2.45 -2.02"}, "the highest saddle for travel in all three dimensions, in r²SCAN": {"on a hop in which": "the guest moves 1.3 Å", "form": "The guest lies 1.36 Å from the nearest site, which is one of Ir.", "guest's nearest atoms' distances, Å": {"Ir": [1.68, 1.68]}, "guest's Bader charge, e": -0.08, "guest's Bader volume, Å³": 2.8, "quanta of the guest's vibrations across the path, meV": [56, 141], "relaxation volume, Å³": 8.5, "strain energy of the fixed cell, eV": 0.05, "atoms around the guest (x y z from it, Å)": "Ir -1.19 0.00 -1.19; Ir 1.19 0.00 1.19; Ir 0.97 -1.98 -0.97; Ir 0.97 1.98 -0.97; Ir -0.97 -1.98 0.97; Ir -0.97 1.98 0.97; Ir 2.88 0.00 -0.95; Ir 0.95 0.00 -2.88; Ir -0.95 0.00 2.88; Ir -2.88 0.00 0.95"}, "path": {"about": "These hops can be repeated without end, with any steps between forms that differ by under 0.35 Å, which are taken to have no barrier and aren't listed. Energies here are r²SCAN's with the quicker settings, which can be 0.1 eV or more off, over form A, which is the lowest. A form with no energy wasn't fully relaxed in DFT, and its shape may be a learned potential's.", "forms": {"A": {"energy, eV": 0.0, "form": "The guest lies 1.51 Å from the nearest site, which is one of Ir.", "guest's nearest atoms' distances, Å": {"Ir": [1.75, 1.75, 2.12, 2.24]}}, "B": {"energy, eV": 0.01, "form": "The guest lies 1.62 Å from the nearest site, which is one of Ir.", "guest's nearest atoms' distances, Å": {"Ir": [1.83, 1.83, 1.83]}}}, "hops": [{"from": "A", "to": "B", "in which": "the guest moves 0.36 Å", "top, eV": 0.01}, {"from": "B", "to": "A", "in which": "the guest moves 0.36 Å", "top, eV": 0.01}, {"from": "A", "to": "A", "in which": "the guest moves 1.3 Å", "top, eV": 0.2}]}, "run_times": ["a perfect crystal, relaxed in r²SCAN in VASP, 3 runs (1 atoms): 59 to 123 s each on 32 vCPUs (AMD EPYC, Intel Xeon).", "a perfect crystal, relaxed in PBEsol in VASP, 2 runs (1 atoms): 42 to 45 s each on 32 vCPUs (AMD EPYC).", "a perfect crystal, relaxed in RPBE in VASP, 2 runs (1 atoms): 52 to 57 s each on 32 vCPUs (AMD EPYC).", "a perfect crystal, relaxed in r²SCAN+rVV10 in VASP, 2 runs (1 atoms): 91 to 92 s each on 32 vCPUs (AMD EPYC).", "a reference gas, relaxed in r²SCAN in VASP, with its vibrations (1 atoms): 48 s on 16 vCPUs (AMD EPYC).", "a reference gas, relaxed in PBEsol in VASP, with its vibrations (1 atoms): 33 s on 16 vCPUs (AMD EPYC).", "a reference gas, relaxed in RPBE in VASP, with its vibrations (1 atoms): 43 s on 16 vCPUs (AMD EPYC).", "a reference gas, relaxed in r²SCAN+rVV10 in VASP, with its vibrations (1 atoms): 65 s on 16 vCPUs (AMD EPYC).", "single points in r²SCAN and r²SCAN+rVV10 in VASP, with Bader charges by critic2, and r²SCAN's levels on the fine mesh, 5 runs (108 to 109 atoms): 2,092 to 5,248 s each on 32 vCPUs (AMD EPYC, Intel Xeon).", "a PBEsol single point in VASP, on the coarse mesh, 5 runs (108 to 109 atoms): 526 to 839 s each on 16 vCPUs (AMD EPYC, Intel Xeon).", "a RPBE single point in VASP, on the coarse mesh, 5 runs (108 to 109 atoms): 697 to 1,221 s each on 16 vCPUs (AMD EPYC, Intel Xeon).", "a search for forms and paths with the learned potential PET-MAD-S 1.6, which only proposes structures (109 atoms): 1,728 s on 8 vCPUs (AMD EPYC).", "a search for forms and paths with the learned potential PET-OMAD-S 1.0, which only proposes structures (109 atoms): 541 s on 8 vCPUs (AMD EPYC).", "the choice of the next runs, with any further paths from the learned potential PET-MAD-S 1.6, 9 runs: 2 to 168 s each on 4 vCPUs (AMD EPYC, Intel Xeon).", "a r²SCAN single point in VASP, to screen a proposed structure, 13 runs (109 atoms): 668 to 1,620 s each on 16 vCPUs (AMD EPYC, Intel Xeon).", "a r²SCAN relaxation in VASP, with the guest's force constants, 3 runs (109 atoms): 4,219 to 8,572 s each on 32 vCPUs (AMD EPYC, Intel Xeon).", "a r²SCAN search for a saddle in VASP, with the guest's force constants and a descent to its ends, 6 runs (109 atoms): 2,476 to 10,011 s each on 32 vCPUs (AMD EPYC, Intel Xeon).", "PBEsol single points in VASP, with and without spin, 2 runs (109 atoms): 1,965 to 2,249 s each on 16 vCPUs (AMD EPYC, Intel Xeon)."]}